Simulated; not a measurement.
{"series": "Adsorption of OH on anatase TiO₂(001)", "what_changes": "how the surface is ended", "about": "These values are gathered from the members' own records, and the series may have further members that aren't given here. A pair of members is compared in the methods that have both. The methods disagree on it if two put it in opposite orders, each by more than any stated margin, and it's otherwise too close to tell if one is within that margin. Signs are counted likewise. A percentage is null where the mean size is within the margin. Agreement between methods doesn't show that they're right.", "quantities": [{"quantity": "adsorption energy, in eV", "methods_and_checks": ["Plane-wave PAW DFT, with one adsorbate in a periodic slab's cell. A learned potential proposed the poses, r²SCAN+rVV10 relaxed the best, and the other functionals took its lowest structure, which they relaxed again on metals and left as it was elsewhere, so another form may be lower in them. Each value is for the lowest structure found in which the adsorbate stays whole, counted from the clean slab and the free adsorbate, and is negative for binding. A member that reacted in every start, or in effect in its lowest structure, is missing. Reactions weren't searched for and no barrier was calculated, so a member with no remark on a lower product may be only metastable too. Members can also differ in their cell, as each one's coverage shows, and unlike surfaces in their slab's thickness and in how fully they're ended."], "members": [{"member": "bare anatase TiO₂(001)", "note": "0.8 per nm²; O bonded to the surface's Ti at 1.74 Å, hydrogen-bonded, with 1 Ti–O bond of the slab opened; counted from a metastable form of the clean slab; its class is unchecked against measurements", "r²SCAN+rVV10": -2.43, "rev-vdW-DF2": -2.32, "RPBE-D3": -2.08, "HSE06-D3": -2.45, "ωB97M-V": -2.22}, {"member": "fluorinated anatase TiO₂(001), with 4.7 terminal F per nm²", "note": "0.8 per nm²; O bonded to the surface's Ti at 1.77 Å, hydrogen-bonded; its class is unchecked against measurements", "r²SCAN+rVV10": -1.06, "rev-vdW-DF2": -1.05, "RPBE-D3": -0.74, "HSE06-D3": -0.69, "ωB97M-V": -0.86}, {"member": "hydroxylated anatase TiO₂(001), with 4.7 terminal OH per nm²", "note": "0.8 per nm²; O bonded to the surface's Ti at 2.19 Å, reaching below the outermost atoms; its class is unchecked against measurements", "r²SCAN+rVV10": -0.91, "rev-vdW-DF2": -0.97, "RPBE-D3": -0.73, "HSE06-D3": -0.48, "ωB97M-V": -0.56}], "agreement": {"margin": 0.05, "all methods": {"on_each_member's_sign": {"agree": 3, "disagree": 0}, "on_each_pair's_order": {"agree": 2, "disagree": 0, "too_close_to_tell": 1}}, "rev-vdW-DF2 against r²SCAN+rVV10": {"on_each_member's_sign": {"agree": 3, "disagree": 0}, "on_each_pair's_order": {"agree": 3, "disagree": 0}, "mean_difference": 0.02, "mean_absolute_difference_as_percent_of_the_mean_size": 4.1, "mean_absolute_difference_in_changes_between_members_as_percent_of_their_mean_size": 11.2}, "RPBE-D3 against r²SCAN+rVV10": {"on_each_member's_sign": {"agree": 3, "disagree": 0}, "on_each_pair's_order": {"agree": 2, "disagree": 0, "too_close_to_tell": 1}, "mean_difference": 0.283, "mean_absolute_difference_as_percent_of_the_mean_size": 19.3, "mean_absolute_difference_in_changes_between_members_as_percent_of_their_mean_size": 11.2}, "HSE06-D3 against r²SCAN+rVV10": {"on_each_member's_sign": {"agree": 3, "disagree": 0}, "on_each_pair's_order": {"agree": 3, "disagree": 0}, "mean_difference": 0.26, "mean_absolute_difference_as_percent_of_the_mean_size": 18.6, "mean_absolute_difference_in_changes_between_members_as_percent_of_their_mean_size": 29.6}, "ωB97M-V against r²SCAN+rVV10": {"on_each_member's_sign": {"agree": 3, "disagree": 0}, "on_each_pair's_order": {"agree": 3, "disagree": 0}, "mean_difference": 0.253, "mean_absolute_difference_as_percent_of_the_mean_size": 17.3, "mean_absolute_difference_in_changes_between_members_as_percent_of_their_mean_size": 9.9}}}]}